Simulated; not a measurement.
{"property": "nucleation of a metal on a surface: a small cluster, flat against heaped", "metal": "Pt", "atoms": 2, "substrate": "bare ZrN(100)", "series": ["Pt clusters on bare ZrN(100), by the number of atoms", "Clusters of 2 atoms on bare ZrN(100), by the metal", "Clusters of 2 Pt atoms, by the substrate"], "slab": "The slab was cut from the bulk crystal, with 4 atomic layers. The lowest 2 are held at the bulk's places. Its cell has 104 atoms. ", "method": "Plane-wave PAW DFT, with a dipole correction, a 3×3 k-mesh and 0.15 eV of Gaussian smearing, from which the energies are extrapolated to none. r²SCAN+rVV10 (cutoff 570 eV) chose the structures. RPBE (510 eV) and PBEsol (510 eV) relaxed those again wherever they give a value, with no wider search. All are on r²SCAN+rVV10's lattice. In the DFT code each final energy had a search for lower electronic states with collinear spins, which doesn't try every magnetic order. There is no spin–orbit, zero-point or thermal term, and no vibrations were calculated. The free atom is in each method's lowest state, which needn't be the real atom's.", "search": "The learned potentials PET-MAD-S v1.6.0 and PET-OMat-S v1.0.0 (with D3) and a third one relaxed 350 random, grown and altered starts, and any that split or came within 4.3 Å of its periodic image was dropped. r²SCAN+rVV10 at 450 eV on a 2×2 k-mesh shifted off Γ began to relax 12 of their low structures, and went on with 5, of which 4 had the full settings. A potential also chose some of the relaxations' steps, but every structure here ends on DFT's own forces (at most 0.06 eV/Å, or 0.08 in the other relaxed methods).", "definitions": "A cluster is heaped if an atom sits on top of others, or stands over 1.2 Å above one and clearly further from the slab, so an upright one counts. Any other is called flat, and can be tilted, puckered or even three-dimensional. Either may be a saddle. One under which a bond of the slab has parted counts apart, as reacted. Reactions, alloying and defects weren't searched for. But for their difference, the energies are of the lower of flat and heaped, and a positive binding is a gain.", "known_errors": "This method missed our own marks against measurements. In r²SCAN+rVV10, dimers' binding on metals had a median error of 47% (0.09 eV; always guessing the measured median gives 34%), too strong in 6 of 14, with the right sign in 10 of 11 changes over 0.1 eV. Lone atoms' binding, nearly all on metals, had a median error of 26% (0.53 eV; always guessing the measured median gives 15%), too strong in 21 of 26, with the right sign in 48 of 62 changes over 0.1 eV. Whether the flat cluster of six is the lower gave the observed wetting in 50 of 59 pairs, and wrongly said 'wets' in 9 and 'does not wet' in 0, while guessing that metals alone are wetted gets 50. No nitride, silica or passivated face was among these. A search of twice the effort from another seed, on 25 random pairs of this sort, ended over 0.1 eV lower for 8 of 129 structures and as much higher for 1 (by at most 1.2 eV, or 11% of that one's binding against free atoms). It found 6 forms that the first hadn't, and missed 3. With a denser mesh (and a metal one layer thicker) or a wider sheet, the binding per atom of 12 clusters of four against free atoms moved by at most 0.09 eV (2%). Heaped less flat moved by at most 0.11 eV (10% of its mean size), but for one case whose new search missed the lowest heap, by 2.0 eV.", "doubts": ["Some of these results are doubtful; see the notes after them."], "energies_eV": {"heaped less flat, for the whole cluster (positive if flat is lower)": {"r²SCAN+rVV10": 1.19, "RPBE": 0.7, "PBEsol": 0.69}, "binding per atom, against lone adatoms": {"r²SCAN+rVV10": 0.12, "RPBE": 0.02, "PBEsol": 0.15}, "binding of the last atom, against a lone adatom": {"r²SCAN+rVV10": 0.24, "RPBE": 0.05, "PBEsol": 0.3}, "energy per atom over the bulk metal": {"r²SCAN+rVV10": 0.68, "RPBE": 0.43, "PBEsol": 1.07}, "binding per atom, against free atoms": {"r²SCAN+rVV10": 5.43, "RPBE": 4.4, "PBEsol": 5.35}}, "agreement_on_the_sign": {"heaped less flat, for the whole cluster (positive if flat is lower)": "all 3 methods agree", "binding per atom, against lone adatoms": "too close to tell, as a value is within 0.04 eV of zero"}, "structures_in_r²SCAN+rVV10": {"surface_cell_ang": [[11.67, 0.0], [0.0, 11.67]], "flat": {"shape": "a line", "raised_atoms": 0, "distances_between_neighbours_ang": [2.58], "each_atom's_nearest_in_the_slab_ang": ["Zr 2.70, Zr 2.70, N 2.84", "Zr 2.70, Zr 2.70, N 2.84"], "heights_over_the_clean_slab's_highest_atom_but_H_ang": [2.22, 2.22], "largest_move_of_a_slab_atom_but_H_ang": 0.31, "bader_charge_e": -1.65, "atoms'_Hirshfeld_moments_muB": [-0.4, -0.4], "moment_of_the_cell_muB": -0.6, "work_function_eV": 3.33, "binding_within_the_cluster_lifted_off_and_frozen_eV": 3.1, "binding_of_that_frozen_cluster_to_the_slab_eV": 7.75, "distance_to_its_periodic_image_ang": 9.6, "atoms_from_its_middle_ang": ["Pt -0.72 -1.07 0.00", "Pt 0.72 1.07 0.00"], "nearest_slab_atoms_ang": ["Zr 2.22 0.47 -2.16", "Zr -2.22 -0.47 -2.16", "Zr 0.42 -2.22 -2.16", "Zr -0.42 2.22 -2.16", "N 0.00 0.00 -2.53", "N 1.84 2.76 -2.36", "N -1.84 -2.76 -2.36"]}, "heaped": {"shape": "a line", "raised_atoms": 1, "distances_between_neighbours_ang": [2.34], "each_atom's_nearest_in_the_slab_ang": ["N 4.38", "N 2.05"], "heights_over_the_clean_slab's_highest_atom_but_H_ang": [4.08, 1.75], "largest_move_of_a_slab_atom_but_H_ang": 0.3, "bader_charge_e": -1.18, "atoms'_Hirshfeld_moments_muB": [0.0, 0.0], "moment_of_the_cell_muB": 0.0, "work_function_eV": 3.73, "binding_within_the_cluster_lifted_off_and_frozen_eV": 3.68, "binding_of_that_frozen_cluster_to_the_slab_eV": 5.98, "distance_to_its_periodic_image_ang": 11.7, "atoms_from_its_middle_ang": ["Pt -0.02 0.01 1.17", "Pt 0.02 -0.01 -1.17"], "nearest_slab_atoms_ang": ["N 0.04 -0.01 -3.22", "Zr -2.22 -0.46 -2.96", "Zr -0.41 2.25 -2.96", "Zr 0.49 -2.27 -2.96", "Zr 2.29 0.44 -2.96"]}}, "lone_adatom": {"binding_against_the_free_atom_eV": {"r²SCAN+rVV10": 5.31, "RPBE": 4.38, "PBEsol": 5.2}, "in_r²SCAN+rVV10": {"each_atom's_nearest_in_the_slab_ang": ["Zr 2.62, Zr 2.63, N 2.94, N 2.94"], "heights_over_the_clean_slab's_highest_atom_but_H_ang": [2.18], "largest_move_of_a_slab_atom_but_H_ang": 0.23, "bader_charge_e": -1.06, "atoms'_Hirshfeld_moments_muB": [0.0], "moment_of_the_cell_muB": 0.0, "work_function_eV": 2.98}}, "free_atom's_unpaired_electrons": {"r²SCAN+rVV10": 2.0, "RPBE": 2.0, "PBEsol": 2.0}, "bulk_metal_cohesive_energy_eV": {"r²SCAN+rVV10": 6.11, "RPBE": 4.83, "PBEsol": 6.41}, "clean_slab_in_r²SCAN+rVV10": {"work_function_eV": 2.29}, "notes_on_the_results": {"doubts": ["The program questioned the state or energy of the heaped cluster in r²SCAN+rVV10 (density_in_vacuum), the heaped cluster in RPBE (density_in_vacuum) and the free atom in PBEsol (fractionally_occupied_shell)."]}, "run_times": ["relaxations with a learned potential, and not DFT, 6 runs (105 to 106 atoms): 1 to 6 s each on one shared H100.", "search for a cluster's structures on the learned potential PET-MAD-S v1.6.0, 2 runs (105 to 106 atoms): 144 to 451 s each on 8 vCPUs (AMD EPYC).", "search for a cluster's structures on the learned potential PET-OMat-S v1.0.0, 2 runs (105 to 106 atoms): 127 to 384 s each on 8 vCPUs (AMD EPYC).", "r²SCAN+rVV10 points of a first look at a cluster, in the DFT code, 8 runs (105 to 106 atoms): 141 to 523 s each on 8 vCPUs (AMD EPYC 9755, Intel Xeon).", "r²SCAN+rVV10 points of a first look at a cluster (first steps chosen on PET-MAD-S v1.6.0, corrected to them), in the DFT code, 2 runs (106 atoms): 209 to 211 s each on 8 vCPUs (AMD EPYC 9755).", "r²SCAN+rVV10 points of a first look at a cluster (first steps chosen on PET-OMat-S v1.0.0, corrected to them), in the DFT code, 6 runs (105 to 106 atoms): 188 to 300 s each on 8 vCPUs (AMD EPYC, AMD EPYC 9755, Intel Xeon).", "r²SCAN+rVV10 points that relax a cluster (first steps chosen on PET-OMat-S v1.0.0, corrected to them), in the DFT code, 2 runs (106 atoms): 432 to 523 s each on 8 vCPUs (AMD EPYC 9755).", "r²SCAN+rVV10 points that relax a cluster, with the search for lower states (first steps chosen on PET-MAD-S v1.6.0, corrected to them), in the DFT code (106 atoms): 3,786 s on 32 vCPUs (AMD EPYC 9755).", "r²SCAN+rVV10 points that relax a cluster, with the search for lower states, in the DFT code, 3 runs (105 to 106 atoms): 2,087 to 2,975 s each on 32 vCPUs (AMD EPYC 9755, Intel Xeon).", "r²SCAN+rVV10 points that relax a cluster, with the search for lower states (first steps chosen on PET-OMat-S v1.0.0, corrected to them), in the DFT code, 2 runs (106 atoms): 2,408 to 3,041 s each on 32 vCPUs (AMD EPYC 9755).", "RPBE points that relax a cluster, with the search for lower states (first steps chosen on PET-MAD-S v1.6.0, corrected to them), in the DFT code (106 atoms): 3,303 s on 32 vCPUs (Intel Xeon).", "PBEsol points that relax a cluster, with the search for lower states (first steps chosen on PET-MAD-S v1.6.0, corrected to them), in the DFT code (106 atoms): 594 s on 32 vCPUs (AMD EPYC 9755).", "r²SCAN+rVV10 single points of a cluster lifted off its slab, with the search for lower states, in the DFT code, 2 runs (2 atoms): 134 to 137 s each on 8 vCPUs (AMD EPYC 9755).", "RPBE points that relax a cluster, with the search for lower states (first steps chosen on PET-OMat-S v1.0.0, corrected to them), in the DFT code (106 atoms): 527 s on 32 vCPUs (AMD EPYC).", "PBEsol points that relax a cluster, with the search for lower states (first steps chosen on PET-OMat-S v1.0.0, corrected to them), in the DFT code (106 atoms): 662 s on 32 vCPUs (AMD EPYC 9755).", "r²SCAN+rVV10 relaxation of a clean slab (104 atoms): 687 s on 16 vCPUs (AMD EPYC).", "test of whether clusters break a slab's bonds, on the learned potential PET-MAD-S v1.6.0 (108 atoms): 161 s on 4 vCPUs (AMD EPYC).", "test of whether clusters break a slab's bonds, on the learned potential PET-OMat-S v1.0.0 (108 atoms): 57 s on 4 vCPUs (Intel Xeon).", "drawing of a cluster's random starts, 14 runs (105 to 110 atoms): 3 to 5 s each on 4 vCPUs (AMD EPYC, Intel Xeon).", "RPBE relaxation of a clean slab, 2 runs (104 atoms): 42 to 784 s each on 16 vCPUs (AMD EPYC).", "RPBE points that relax a cluster, with the search for lower states, in the DFT code (105 atoms): 676 s on 32 vCPUs (AMD EPYC 9755).", "PBEsol relaxation of a clean slab, 2 runs (104 atoms): 45 to 915 s each on 16 vCPUs (AMD EPYC).", "PBEsol points that relax a cluster, with the search for lower states, in the DFT code (105 atoms): 524 s on 32 vCPUs (AMD EPYC 9755).", "r²SCAN+rVV10 single point of a clean slab, with the search for lower states, in the DFT code (104 atoms): 2,526 s on 16 vCPUs (Intel Xeon).", "r²SCAN+rVV10 states of a free atom in the DFT code (1 atoms): 323 s on 8 vCPUs (AMD EPYC).", "r²SCAN+rVV10 relaxation of a bulk metal in the DFT code (1 atoms): 10 s on 8 vCPUs (AMD EPYC).", "RPBE single point of a clean slab, with the search for lower states, in the DFT code (104 atoms): 380 s on 16 vCPUs (AMD EPYC).", "RPBE states of a free atom in the DFT code (1 atoms): 31 s on 8 vCPUs (AMD EPYC).", "RPBE relaxation of a bulk metal in the DFT code (1 atoms): 9 s on 8 vCPUs (AMD EPYC).", "PBEsol single point of a clean slab, with the search for lower states, in the DFT code (104 atoms): 379 s on 16 vCPUs (AMD EPYC).", "PBEsol states of a free atom in the DFT code (1 atoms): 22 s on 8 vCPUs (AMD EPYC).", "PBEsol relaxation of a bulk metal in the DFT code (1 atoms): 7 s on 8 vCPUs (AMD EPYC)."]}